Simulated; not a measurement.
{"title": "Ordered monolayers of R–SO₃H (R = octadecyl) on bare hexagonal La₂O₃(0001)", "method": "Plane-wave PAW DFT in VASP 6.6.1, at 0 K with no vibrations. rev-vdW-DF2 relaxed the structures, and r²SCAN+rVV10, optB88-vdW and BEEF-vdW are single points on those. The three vdW-DFs use VASP's recommended PAW datasets at 500 eV, and r²SCAN+rVV10 harder ones at 600 eV. The single points have real-space projectors, a dipole correction and on a metal a finer mesh of k-points than the relaxations. Smearing is Gaussian, of 0.15 eV on a metal and otherwise 0.03, and energies are extrapolated to none. At each density, rigid molecules with extended chains were packed from random starts, the learned potential PET-MAD-S with D3 relaxed and varied the best of those, and DFT relaxed the lowest few. The free molecule is the lowest of up to four conformers, with its chain extended. A second search on the potential began from the lowest arrangements of the heads and their protons that it had found with ethyl tails. Where a layer seemed to lie too high it had a further start, which was built from a like layer with another tail or on a like face, or came from a longer search on the potential.", "known_errors": "This kind of calculation missed our marks against measured monolayers, each of which was compared at its measured density, or else at the one with the lowest energy per molecule. For 33 layers the change of work function was off by 0.5 to 0.6 eV (69 to 87%, by the functional), mostly too negative, which is about as poor as guessing one value. Only 8 of those were measured from a clean face, and there rev-vdW-DF2 was off by 0.4 eV (56%). The tilts of 22 were off by 23° (109%), mostly too large. The thicknesses of 13 were off by 18%, and the densities of 18 by 19%, both mostly too small. The energies are unchecked. A second, harder search of 55 random layers found a packing over 0.1 eV lower for 3 of them, by up to 0.3 eV (16%). It moved their changes of work function, which depend strongly on the packing, by about 0.14 eV (12%) on average, and by up to 1.6 eV. Finer k-points moved 16 layers' energies by at most 0.02 eV (0.3% on average). The layer is a perfect crystal with at most three molecules in its cell, on a flat face. So small a cell can space the heads unevenly, which overstates a layer's crowding. A real layer has disordered chains, domains and pinholes, and may rebuild the face, as thiolates do on Cu, Ag and Au by binding adatoms. The search started from the stated form of the head, with acidic protons free to move, so another form may be lower. No barrier to forming the layer, or to its falling apart, was calculated. The energies leave out the entropy that a gas loses on binding, and any solvent, so they don't by themselves say which density forms. ", "face": {"name": "bare hexagonal La₂O₃(0001)", "made": "The slab was cut from the bulk crystal, with 2 layers of five planes, of which the lowest is held. Its back is bare and relaxed. It keeps the lattice constants of r²SCAN+rVV10, and was relaxed again in each layer's own cell."}, "molecule": {"formula": "C₁₈H₃₈O₃S", "smiles": "OS(=O)(=O)CCCCCCCCCCCCCCCCCC", "R": "octadecyl"}, "equation": "R–SO₃H → RSO₃* + H*", "notation": "* marks what is on the face, and a negative energy is downhill from the clean face and the gas. The H* is on one of the face's anions. A tilt is from the face's normal, and the thickness runs from the clean face's highest atom to each molecule's highest, both other than H, and is averaged over the cell's molecules. The change of work function is that of the vacuum level over the face, against that under the slab. It leaves out band bending.", "layers": [{"molecules_per_nm²": 4.99, "area_per_molecule_Å²": 20.0, "molecules_in_the_cell": 2, "k_points": "3×3", "energy_per_area_in_rev-vdW-DF2_eV_per_nm²": -15.2, "thickness_Å": 21.2, "gauche_bonds_within_the_cell's_tails": 0, "each_molecule's_bonds_to_the_face_Å": ["O–La 2.66, O–La 2.75", "O–La 2.68, O–La 2.72, O–La 2.79, O–La 2.79, O–La 3.08, O–La 3.21"], "packings_relaxed_with_the_potential": 480, "DFT's_other_packings_above_it_eV_per_molecule": [0.02, 0.02, 0.12], "notes_on_the_results": {"doubts": ["One of the face's O has moved by 1.8 Å under the layer, and the values include that change of the face."]}}, {"molecules_per_nm²": 3.74, "area_per_molecule_Å²": 26.7, "molecules_in_the_cell": 2, "k_points": "2×3", "energy_per_area_in_rev-vdW-DF2_eV_per_nm²": -15.8, "thickness_Å": 18.3, "gauche_bonds_within_the_cell's_tails": 0, "each_molecule's_bonds_to_the_face_Å": ["O–La 2.65, O–La 2.67, O–La 2.75, O–La 3.11", "O–La 2.58, O–La 2.81, O–La 2.93, O–La 3.01, O–La 3.12"], "packings_relaxed_with_the_potential": 479, "DFT's_other_packings_above_it_eV_per_molecule": [0.23, 0.27, 0.27, 0.41], "notes_on_the_results": {"doubts": ["One of the face's O has moved by 2.4 Å under the layer, and the values include that change of the face."]}}, {"molecules_per_nm²": 2.99, "area_per_molecule_Å²": 33.4, "molecules_in_the_cell": 2, "k_points": "2×3", "energy_per_area_in_rev-vdW-DF2_eV_per_nm²": -12.0, "thickness_Å": 14.4, "gauche_bonds_within_the_cell's_tails": 0, "each_molecule's_bonds_to_the_face_Å": ["O–La 2.66, O–La 2.67, O–La 2.96, O–La 3.00"], "packings_relaxed_with_the_potential": 463, "DFT's_other_packings_above_it_eV_per_molecule": [0.0, 0.03, 0.05], "notes_on_the_results": {"doubts": ["One of the face's O has moved by 1.1 Å under the layer, and the values include that change of the face."]}}], "between_the_densities": {"molecules_per_nm²_with_the_lowest_energy_per_molecule": {"rev-vdW-DF2": 3.74, "r²SCAN+rVV10": 3.74, "optB88-vdW": 3.74, "BEEF-vdW": 3.74}, "one_density_is_within_0.05_eV_of_the_lowest_in_every_method": true, "energy_of_each_added_molecule_eV": {"from 2.99 to 3.74 per nm²": {"rev-vdW-DF2": -5.2, "r²SCAN+rVV10": -5.1, "optB88-vdW": -5.9, "BEEF-vdW": -5.2}}, "note": "An added molecule's energy is a small difference between two layers, which magnifies their errors several times."}, "structure_of_one_layer": {"molecules_per_nm²": 3.74, "cell_Å": [[-7.857, 0.0, 0.0], [0.0, -6.805, 0.0], [0.0, 0.0, 54.0]], "atoms_Å": ["O -3.93 -2.27 1.00 held", "La -5.89 -1.14 1.60 held", "O -1.97 -3.40 3.11 held", "La -3.93 -2.27 4.59 held", "O -5.90 -1.14 5.24 held", "O -3.82 -2.33 7.02", "La -5.80 -1.22 7.72", "O 1.70 -0.97 10.31", "La -2.02 -3.30 11.46", "O -4.08 -2.06 12.22", "O -0.00 -2.27 1.00 held", "La -1.97 -1.14 1.60 held", "O -5.90 -3.40 3.11 held", "La -0.00 -2.27 4.59 held", "O -1.97 -1.14 5.24 held", "O -0.08 -2.22 7.11", "La -2.04 -1.05 7.71", "O -3.95 -0.03 8.71", "La 1.98 -3.34 10.92", "O -1.76 -1.22 10.42", "O -1.97 -5.67 1.00 held", "La -3.93 -4.54 1.60 held", "O -0.00 0.00 3.11 held", "La -1.97 -5.67 4.59 held", "O -3.93 -4.54 5.24 held", "O -1.89 -5.63 7.11", "La -4.03 -4.62 7.73", "O -5.87 -3.44 8.72", "La 0.01 -6.69 11.36", "O -3.67 -4.36 10.37", "O -5.89 -5.67 1.00 held", "La -0.00 -4.54 1.60 held", "O -3.93 0.00 3.11 held", "La -5.90 -5.67 4.59 held", "O -0.00 -4.54 5.24 held", "O -6.01 -5.73 7.02", "La 0.07 -4.45 7.71", "O -0.27 -4.58 10.39", "La -4.00 -6.74 10.90", "O 1.99 -5.44 12.14", "O 0.74 -0.52 13.85", "S 0.37 -1.92 14.15", "O 0.14 -2.63 12.83", "O -0.77 -2.06 15.05", "C 1.78 -2.71 14.90", "C 2.31 -1.95 16.12", "C 3.65 -2.53 16.58", "C 4.20 -1.89 17.86", "C 5.56 -2.46 18.26", "C 6.13 -1.86 19.54", "C 7.50 -2.44 19.92", "C 8.06 -1.86 21.22", "C 9.43 -2.44 21.60", "C 9.98 -1.87 22.91", "C 11.35 -2.44 23.29", "C 11.89 -1.87 24.60", "C 13.26 -2.43 24.98", "C 13.81 -1.87 26.30", "C 15.19 -2.43 26.66", "C 15.74 -1.90 27.98", "C 17.11 -2.47 28.33", "C 17.65 -1.98 29.68", "H 1.45 -3.73 15.16", "H 2.54 -2.81 14.11", "H 1.57 -1.98 16.93", "H 2.45 -0.89 15.84", "H 4.40 -2.44 15.77", "H 3.54 -3.62 16.75", "H 4.28 -0.80 17.71", "H 3.47 -2.03 18.69", "H 6.27 -2.31 17.43", "H 5.47 -3.56 18.38", "H 5.42 -2.03 20.38", "H 6.21 -0.76 19.43", "H 8.21 -2.25 19.09", "H 7.42 -3.54 20.01", "H 8.14 -0.76 21.13", "H 7.34 -2.05 22.04", "H 10.15 -2.24 20.78", "H 9.35 -3.54 21.68", "H 10.05 -0.77 22.83", "H 9.26 -2.07 23.73", "H 11.28 -3.54 23.37", "H 12.07 -2.23 22.48", "H 11.95 -0.77 24.53", "H 11.17 -2.08 25.42", "H 13.21 -3.53 25.05", "H 13.98 -2.21 24.17", "H 13.87 -0.77 26.23", "H 13.09 -2.10 27.11", "H 15.13 -3.54 26.71", "H 15.90 -2.20 25.85", "H 15.80 -0.80 27.94", "H 15.03 -2.14 28.80", "H 17.06 -3.57 28.33", "H 17.83 -2.20 27.53", "H 17.71 -0.88 29.70", "H 16.98 -2.29 30.50", "H 18.65 -2.38 29.89", "O -4.08 -6.36 14.00", "S -2.84 -5.56 14.03", "O -3.03 -4.11 13.95", "O -1.96 -5.96 12.87", "C -2.08 -6.00 15.57", "C -0.77 -5.31 15.91", "C -0.24 -5.85 17.24", "C 1.13 -5.29 17.62", "C 1.65 -5.84 18.95", "C 3.02 -5.29 19.34", "C 3.55 -5.84 20.66", "C 4.92 -5.28 21.04", "C 5.47 -5.84 22.35", "C 6.83 -5.27 22.73", "C 7.39 -5.85 24.03", "C 8.75 -5.28 24.41", "C 9.31 -5.85 25.71", "C 10.66 -5.28 26.11", "C 11.20 -5.86 27.42", "C 12.54 -5.26 27.85", "C 13.11 -5.89 29.12", "C 14.44 -5.28 29.54", "H -2.86 -5.76 16.31", "H -1.95 -7.09 15.52", "H -0.92 -4.22 15.97", "H -0.03 -5.51 15.11", "H -0.17 -6.96 17.17", "H -0.96 -5.63 18.04", "H 1.86 -5.53 16.81", "H 1.07 -4.19 17.68", "H 1.71 -6.95 18.89", "H 0.92 -5.61 19.75", "H 2.96 -4.18 19.40", "H 3.75 -5.50 18.53", "H 3.61 -6.95 20.59", "H 2.82 -5.62 21.46", "H 5.64 -5.48 20.22", "H 4.85 -4.17 21.11", "H 5.53 -6.94 22.27", "H 4.75 -5.63 23.16", "H 7.55 -5.47 21.90", "H 6.76 -4.17 22.81", "H 6.67 -5.65 24.85", "H 7.46 -6.95 23.94", "H 9.47 -5.47 23.59", "H 8.68 -4.18 24.50", "H 8.58 -5.67 26.53", "H 9.39 -6.96 25.62", "H 11.39 -5.46 25.30", "H 10.58 -4.18 26.21", "H 10.46 -5.71 28.22", "H 11.31 -6.95 27.31", "H 13.27 -5.37 27.03", "H 12.42 -4.17 28.00", "H 12.37 -5.78 29.94", "H 13.23 -6.97 28.96", "H 15.19 -5.37 28.74", "H 14.34 -4.20 29.78", "H 14.86 -5.77 30.44", "H -4.04 -1.73 13.14", "H 2.30 -5.66 13.04"]}, "run_times": ["rev-vdW-DF2 relaxation of a molecule in VASP, with the learned potential PET-MAD-S choosing the steps, 3 runs (60 atoms): 833 to 1,070 s each on 32 vCPUs (AMD EPYC).", "single points of a molecule in VASP, in rev-vdW-DF2, optB88-vdW, BEEF-vdW (60 atoms): 626 s on 32 vCPUs (AMD EPYC).", "single points of a molecule in VASP, in r²SCAN+rVV10 (60 atoms): 760 s on 32 vCPUs (AMD EPYC).", "search over packings with the learned potential PET-MAD-S and D3, 21 runs (54 to 170 atoms): 468 to 2,196 s each on 32 vCPUs (AMD EPYC, Intel Xeon).", "rev-vdW-DF2 relaxation in VASP, with the learned potential PET-MAD-S choosing the steps, 13 runs (150 to 170 atoms): 1,252 to 8,378 s each on 32 vCPUs (AMD EPYC, Intel Xeon).", "rev-vdW-DF2 relaxation in VASP, with the learned potential PET-MAD-S choosing the steps, 6 runs (30 to 50 atoms): 1,148 to 4,156 s each on 16 vCPUs (AMD EPYC, Intel Xeon).", "single points in VASP, in rev-vdW-DF2, optB88-vdW, BEEF-vdW, 3 runs (150 to 170 atoms): 1,229 to 2,285 s each on 32 vCPUs (AMD EPYC, Intel Xeon).", "single points in VASP, in r²SCAN+rVV10, 6 runs (30 to 170 atoms): 1,044 to 5,892 s each on 32 vCPUs (AMD EPYC, Intel Xeon).", "single points in VASP, in rev-vdW-DF2, with spin, 3 runs (150 to 170 atoms): 1,337 to 1,585 s each on 32 vCPUs (AMD EPYC, Intel Xeon).", "single points in VASP, in rev-vdW-DF2, optB88-vdW, BEEF-vdW, 3 runs (30 to 50 atoms): 1,658 to 3,303 s each on 16 vCPUs (AMD EPYC, Intel Xeon)."]}